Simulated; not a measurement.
{"series": "The midpoint of the slip by 1/6[1 1 -2] on (1 1 1) in fcc Ir(1−x)Pt(x)", "what_changes": "the composition", "about": "These values are gathered from the members' own records, and the series may have further members that aren't given here. A pair of members is compared in the methods that have both. The methods disagree on it if two put it in opposite orders, each by more than any stated margin, and it's otherwise too close to tell if one is within that margin. Signs are counted likewise. A percentage is null where the mean size is within the margin. Agreement between methods doesn't show that they're right.", "quantities": [{"quantity": "the fault's energy, in mJ/m²", "methods_and_checks": ["r²SCAN relaxed a member in the DFT code, with plane waves and PAW, and any other functional is a single point on that structure, scaled to its own volume but for HSE06 and TASK. The energy of slip hasn't been checked against measurements."], "members": [{"member": "x = 0", "r2SCAN": 709.0, "PBEsol": 720.0, "RPBE": 630.0}, {"member": "x = 0.25", "note": "Its 3 quasirandom cells span 2.4 mJ/m².", "r2SCAN": 542.0, "PBEsol": 559.0, "RPBE": 480.0}, {"member": "x = 0.5", "note": "Its 3 quasirandom cells span 5.4 mJ/m².", "r2SCAN": 419.0, "PBEsol": 443.0, "RPBE": 368.0}], "agreement": {"margin": 3.0, "all methods": {"on_each_member's_sign": {"agree": 3, "disagree": 0}, "on_each_pair's_order": {"agree": 3, "disagree": 0}}, "PBEsol against r2SCAN": {"on_each_member's_sign": {"agree": 3, "disagree": 0}, "on_each_pair's_order": {"agree": 3, "disagree": 0}, "mean_difference": 17.3, "mean_absolute_difference_as_percent_of_the_mean_size": 3.1, "mean_absolute_difference_in_changes_between_members_as_percent_of_their_mean_size": 4.5}, "RPBE against r2SCAN": {"on_each_member's_sign": {"agree": 3, "disagree": 0}, "on_each_pair's_order": {"agree": 3, "disagree": 0}, "mean_difference": -64.0, "mean_absolute_difference_as_percent_of_the_mean_size": 11.5, "mean_absolute_difference_in_changes_between_members_as_percent_of_their_mean_size": 9.7}}}]}